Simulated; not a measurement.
{"series": "The size of Zr on a site of Hf in crystals with a gap, at the charge -1", "what_changes": "the host", "about": "These values are gathered from the members' own records, and the series may have further members that aren't given here. A pair of members is compared in the methods that have both. The methods disagree on it if two put it in opposite orders, each by more than any stated margin, and it's otherwise too close to tell if one is within that margin. Signs are counted likewise. A percentage is null where the mean size is within the margin. Agreement between methods doesn't show that they're right.", "quantities": [{"quantity": "the relaxation volume with the Fermi level tied to the valence band's edge, in Å³", "methods_and_checks": ["Plane-wave PAW DFT, from supercells' stresses, with each method on its own lattice. Against measurements, and as a share of their mean size, HSE06 missed the volumes of 12 dopants in Si, Ge, GaAs and diamond by 20% on average, the pressure shifts of 16 levels in Si, Ge, GaAs and InP by 19%, and the traceless dipoles of 6 defects in Si and diamond by 26%, with every clear sign right. Most of those levels' shifts are largely the band's own. No other host was checked, and so no oxide or nitride."], "members": [{"member": "monoclinic HfO2", "HSE06": 3.2, "DD-r²SCAN": 5.0, "r²SCAN": 3.9}, {"member": "polar orthorhombic HfO2", "HSE06": 3.3, "DD-r²SCAN": 3.9, "r²SCAN": 3.7}], "agreement": {"margin": 0.7, "all methods": {"on_each_member's_sign": {"agree": 2, "disagree": 0}, "on_each_pair's_order": {"agree": 0, "disagree": 0, "too_close_to_tell": 1}}, "DD-r²SCAN against HSE06": {"on_each_member's_sign": {"agree": 2, "disagree": 0}, "on_each_pair's_order": {"agree": 0, "disagree": 0, "too_close_to_tell": 1}, "mean_difference": 1.2, "mean_absolute_difference_as_percent_of_the_mean_size": 36.9, "mean_absolute_difference_in_changes_between_members_as_percent_of_their_mean_size": null}, "r²SCAN against HSE06": {"on_each_member's_sign": {"agree": 2, "disagree": 0}, "on_each_pair's_order": {"agree": 0, "disagree": 0, "too_close_to_tell": 1}, "mean_difference": 0.55, "mean_absolute_difference_as_percent_of_the_mean_size": 16.9, "mean_absolute_difference_in_changes_between_members_as_percent_of_their_mean_size": null}}}]}